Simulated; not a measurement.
{"material": "P4/mmm FePt(001) on P-43m Cu₃TaSe₄(110)", "family": "metals on semiconductors and insulators", "design": {"substrate": "Cu3TaSe4", "film": "FePt", "fit": 1}, "method": "One abrupt interface between two stoichiometric slabs in vacuum, at 0 K, with the film strained to the substrate. Indices are on the axes of each space group's standard setting. Each crystal was relaxed beforehand in r²SCAN+rVV10 in VASP. The learned potential PET-MAD ranked its faces and endings, and with D3 chose the arrangement, and but for magnetic metals and some other magnets set the film's thinning and inner displacements and each slab's far face, which DFT holds as they are. r²SCAN+rVV10 in our DFT code (PAW, 480 eV, dipole correction) relaxed up to 6 Å on each side of the interface, and the same atoms of each slab alone, for up to three pairs of endings. The values are those of the pair with the highest work of separation less the cost of its two cuts, which is the potential's. That pair's bare substrate is then looked up in a table, made once beforehand, of the slabs that this library's calculations relaxed for the same cut of that face. The lowest in the same cell and on the same k-mesh is taken, unless one on another mesh, or in a smaller cell that tiles this one, is clearly lower. Any with more paired anions is passed over. The table's slab is run as it stands, in this cell and on this k-mesh, and here it's 0.12 J/m² lower than the search's own. So the work of separation, the substrate's bare levels and the dipole are that slab's. The bare film is the search's own, and may not be its lowest. The field that carries the joined cell's band edges to the interface is still fitted with the search's own slab. Band edges are those of the unstrained bulk crystals in HSE06, plus any spin–orbit shift, lined up by the atoms' potentials in each slab's middle, and followed to the interface along any field there. The spin–orbit shifts of Cu₃TaSe₄ are from r²SCAN in VASP.", "check_against_measurements": {"summary": "The barriers were compared with published measurements on 249 pairs, whatever face was measured and with a pair's two barriers related by its measured gap, and were 0.45 eV off for electrons and 0.53 for holes (root mean square), with the largest misses on wide gaps. Their differences between two substrates under one metal beat predicting none, though for electrons only narrowly without the gaps of over 5 eV, but those between two metals on one substrate didn't: they were 0.44 eV off against 0.38, though 70% of those measured at 0.2 eV or more had the right sign. The works were compared with those of 62 pairs, mostly from liquid drops on ceramics or glass and then raised by 28% (the median by which the solid metals' calculated surface energies exceed their liquids' measured surface tensions), and were 0.76 J/m² too high on average, most of all on nitrides, SiC and diamond, and their differences were worse than predicting none (1.04 against 0.54 J/m²). The dipole is unchecked. Where two metals' barriers were calculated to differ by 0.65 eV or more, the measured difference was typically a third of that, so a ranking of metals is the calculation's, and may not hold in real contacts. The 25 electron barriers that were calculated at 0.6 eV or less, with 1.5 eV or more for holes, were 0.5 eV too low on average. About a fifth of the library was added after this comparison: most of its magnets, ordered alloys and semimetals, every crystal of over 24 atoms, and those with Pr, Nd or a noble gas. Eleven electron barriers with those metals, seven of them Cr's, were then 0.77 eV off, or 0.43 without Cr on BN, which was 2.2 eV too low. Three more were stopped unfinished.", "properties": {"electron barrier": {"bar": "missed, with an error in a change of substrate of 0.63 eV, against a bar of 0.40 and 1.31 for predicting no change", "least_change_taken_as_resolved": "0.65 eV"}, "hole barrier": {"bar": "missed, with an error in a change of substrate of 0.80 eV, against a bar of 0.40 and 1.71 for predicting no change", "least_change_taken_as_resolved": "0.8 eV"}}, "failed": {"a barrier's change between two metals on one substrate": "an error of 0.44 eV, against a bar of 0.40 and 0.38 for predicting no change", "work of separation": "an error in a change of 1.04 J/m², against a bar of 0.45 and 0.54 for predicting no change"}}, "known_limit": "Against measurements of liquid metals on crystals with a gap, this method's works of separation did worse than predicting no change. They are those of ideal, clean faces, and can be many times the measured ones, above all on diamond, SiC and nitrides.", "warnings": ["Nothing tests how far the two crystals would react in time, or whether this interface could be grown. Other faces, endings or oxygen contents can give very different values."], "caution": "Some of these results are doubtful; see the notes after them.", "substrate": {"formula": "Cu3TaSe4", "space_group": "P-43m", "lattice_lengths_A": [5.619, 5.619, 5.619], "face": "(110)", "cells_in_the_ending": 1, "outer_planes_before_relaxing": "CuSe, CuTaSe₂ at 2.0 Å (the cut goes through a plane of Cu₂Se₂, and leaves it partly filled, with CuSe)", "on_the_relaxed_bare_face": "each element's outermost atom lies at a depth of 0.0 Å for Se, 1.9 Å for Ta and 1.9 Å for Cu", "hse06_gap_eV": 2.39, "r2scan_rvv10_gap_without_spin_orbit_coupling_eV": 1.74, "spin_orbit_coupling_included": true, "bare_ionisation_energy_eV": 7.18, "bare_electron_affinity_eV": 4.78}, "film": {"formula": "FePt", "space_group": "P4/mmm", "lattice_lengths_A": [2.727, 2.727, 3.709], "face": "(001)", "cells_in_the_ending": 1, "outer_planes_before_relaxing": "Fe, Pt at 1.9 Å", "on_the_relaxed_bare_face": "each element's outermost atom lies at a depth of 0.0 Å for Fe and 1.8 Å for Pt", "note": "The lattice lengths are the unstrained crystal's, and the bare levels the strained film's.", "bare_work_function_eV": 4.54}, "fit": "6 cells of FePt(001) on 1 of Cu₃TaSe₄(110), with [100] along [001], in 44.7 Å² and 88 atoms; the film is strained by +3.0% and −2.9% in the plane and −0.1% along its normal", "values": {"electron_barrier_eV": null, "hole_barrier_eV": null, "work_of_separation_J_per_m2": null, "shortest_distance_across_A": null, "interface_dipole_eV": null}, "standard_errors": {}, "definitions": {"electron_barrier_eV": "The substrate's conduction edge less the Fermi level.", "hole_barrier_eV": "The Fermi level less the substrate's valence edge.", "work_of_separation_J_per_m2": "The energy to part the interface into two relaxed slabs, with the film still strained.", "shortest_distance_across_A": "The shortest distance between an atom of the substrate and one of the film.", "interface_dipole_eV": "How far joining raises the film's levels against the substrate's, from where a common vacuum level puts them."}, "search": ["Cu₃TaSe₄ ends, before relaxing and in one cell of its face, in CuSe, CuTaSe₂ at 2.0 Å (the cut goes through a plane of Cu₂Se₂, and leaves it partly filled, with CuSe)", "FePt ends, before relaxing and in one cell of its face, in Fe, Pt at 1.9 Å", "the potential has no spin, and was given Cr in place of Fe", "in the search, ferromagnetic FePt kept its bulk's structure throughout"], "other_endings": [], "bonding": null, "structure": {"cell_A": [[5.619, 0.0, 0.0], [0.0, 7.947, 0.0], [0.0, 0.0, 46.08]], "symbols": "Se Cu Cu Ta Se Se Se Cu Cu Se Cu Ta Se Se Se Cu Cu Se Cu Ta Se Se Se Cu Cu Se Cu Ta Se Se Se Cu Cu Se Cu Ta Se Se Cu Se Pt Fe Pt Fe Pt Fe Pt Fe Pt Fe Pt Fe Pt Fe Pt Fe Pt Fe Pt Fe Pt Fe Pt Fe Pt Fe Pt Fe Pt Fe Pt Fe Pt Fe Pt Fe Pt Fe Pt Fe Pt Fe Pt Fe Pt Fe Pt Fe", "substrate_atoms": 40, "positions_from_the_learned_potential_A": [[4.29, 4.2, 6.61], [3.06, 6.09, 7.11], [0.01, 4.0, 8.63], [2.81, 3.97, 8.58], [1.39, 6.02, 8.73], [1.41, 2.01, 8.56], [4.22, 0.0, 10.6], [2.75, 1.96, 10.58], [2.86, 5.93, 10.65], [4.2, 3.93, 10.59], [0.0, 0.0, 12.6], [2.81, 0.0, 12.6], [1.4, 2.0, 12.6], [1.4, 5.95, 12.6], [4.22, 3.97, 14.57], [2.81, 5.96, 14.59], [2.81, 1.99, 14.59], [4.22, 0.0, 14.6], [0.0, 3.97, 16.57], [2.81, 3.97, 16.57], [1.4, 5.97, 16.57], [1.4, 1.98, 16.57], [4.22, 0.0, 18.55], [2.81, 1.99, 18.56], [2.81, 5.96, 18.56], [4.22, 3.97, 18.57], [0.0, 0.0, 20.55], [2.81, 0.0, 20.55], [1.4, 2.0, 20.55], [1.4, 5.95, 20.55], [4.43, 4.0, 22.23], [3.0, 5.87, 22.38], [3.05, 2.11, 22.35], [4.27, 7.9, 22.48], [1.32, 4.01, 22.46], [3.59, 4.21, 24.73], [0.8, 7.21, 24.92], [3.51, 1.59, 24.99], [3.56, 6.86, 24.72], [0.84, 4.08, 24.91], [0.77, 1.65, 39.47], [4.99, 2.97, 37.61], [0.77, 1.65, 35.76], [4.99, 2.97, 33.91], [0.77, 1.65, 32.05], [4.99, 2.97, 30.2], [0.77, 1.65, 28.35], [4.99, 2.97, 26.49], [0.77, 6.95, 39.47], [4.99, 0.32, 37.61], [0.77, 6.95, 35.76], [4.99, 0.32, 33.91], [0.77, 6.95, 32.05], [4.99, 0.32, 30.2], [0.77, 6.95, 28.35], [4.99, 0.32, 26.49], [0.77, 4.3, 39.47], [4.99, 5.62, 37.61], [0.77, 4.3, 35.76], [4.99, 5.62, 33.91], [0.77, 4.3, 32.05], [4.99, 5.62, 30.2], [0.77, 4.3, 28.35], [4.99, 5.62, 26.49], [3.58, 1.65, 39.47], [2.18, 2.97, 37.61], [3.58, 1.65, 35.76], [2.18, 2.97, 33.91], [3.58, 1.65, 32.05], [2.18, 2.97, 30.2], [3.58, 1.65, 28.35], [2.18, 2.97, 26.49], [3.58, 6.95, 39.47], [2.18, 0.32, 37.61], [3.58, 6.95, 35.76], [2.18, 0.32, 33.91], [3.58, 6.95, 32.05], [2.18, 0.32, 30.2], [3.58, 6.95, 28.35], [2.18, 0.32, 26.49], [3.58, 4.3, 39.47], [2.18, 5.62, 37.61], [3.58, 4.3, 35.76], [2.18, 5.62, 33.91], [3.58, 4.3, 32.05], [2.18, 5.62, 30.2], [3.58, 4.3, 28.35], [2.18, 5.62, 26.49]], "relaxed_positions_A": [[4.29, 4.2, 6.61], [3.06, 6.09, 7.11], [0.01, 4.0, 8.63], [2.81, 3.97, 8.58], [1.39, 6.02, 8.73], [1.41, 2.01, 8.56], [4.22, 0.0, 10.6], [2.75, 1.96, 10.58], [2.86, 5.93, 10.65], [4.2, 3.93, 10.59], [0.0, 0.0, 12.6], [2.81, 0.0, 12.6], [1.4, 2.0, 12.6], [1.4, 5.95, 12.6], [4.22, 3.97, 14.57], [2.81, 5.96, 14.59], [2.81, 1.99, 14.59], [4.22, 0.0, 14.6], [0.0, 3.97, 16.57], [2.81, 3.97, 16.57], [1.4, 5.97, 16.57], [1.4, 1.98, 16.57], [4.22, 0.0, 18.55], [2.81, 1.99, 18.56], [2.81, 5.96, 18.56], [4.22, 3.97, 18.57], [0.0, 0.0, 20.55], [2.81, 0.0, 20.55], [1.4, 2.0, 20.55], [1.4, 5.95, 20.55], [4.4, 4.06, 22.19], [2.86, 5.9, 22.57], [3.09, 2.11, 22.41], [4.24, 7.91, 22.5], [1.27, 3.92, 22.53], [3.51, 4.11, 24.63], [0.68, 7.12, 25.04], [3.39, 1.56, 25.08], [3.38, 6.8, 24.85], [0.73, 3.77, 24.89], [0.63, 1.55, 39.63], [4.84, 2.87, 37.77], [0.63, 1.55, 35.92], [4.84, 2.87, 34.07], [0.63, 1.55, 32.21], [4.85, 2.9, 30.37], [0.62, 1.55, 28.47], [4.81, 2.9, 26.73], [0.63, 6.85, 39.63], [4.84, 0.23, 37.77], [0.63, 6.85, 35.92], [4.84, 0.23, 34.07], [0.63, 6.85, 32.21], [4.85, 0.21, 30.37], [0.62, 6.83, 28.53], [4.77, 0.21, 26.72], [0.63, 4.2, 39.63], [4.84, 5.52, 37.77], [0.63, 4.2, 35.92], [4.84, 5.52, 34.07], [0.63, 4.2, 32.21], [4.84, 5.51, 30.38], [0.62, 4.21, 28.53], [4.83, 5.51, 26.53], [3.44, 1.55, 39.63], [2.03, 2.87, 37.77], [3.44, 1.55, 35.92], [2.03, 2.87, 34.07], [3.44, 1.55, 32.21], [2.02, 2.9, 30.37], [3.44, 1.55, 28.61], [2.05, 2.89, 26.75], [3.44, 6.85, 39.63], [2.03, 0.23, 37.77], [3.44, 6.85, 35.92], [2.03, 0.23, 34.07], [3.44, 6.85, 32.21], [2.02, 0.2, 30.37], [3.44, 6.83, 28.51], [2.09, 0.22, 26.76], [3.44, 4.2, 39.63], [2.03, 5.52, 37.77], [3.44, 4.2, 35.92], [2.03, 5.52, 34.07], [3.44, 4.2, 32.21], [2.03, 5.52, 30.38], [3.44, 4.22, 28.49], [2.05, 5.5, 26.59]], "largest_force_eV_per_A": 0.063}, "notes_on_the_results": {"warnings": ["Cu₃TaSe₄'s bare levels, and so the dipole, are those of its partly filled plane, and may be far from a real surface's. So may the line-up, where the crystals hardly bond.", "The joined cell has rearranged, moving an atom of Se in Cu₃TaSe₄ by 2.7 Å, and another search could end elsewhere.", "The crystals have begun to react or mix, and the values include that. These atoms have lost at least half of their shortest bonds to their own crystal, and are bonded to the other: 1 Se of Cu₃TaSe₄ (from Cu to Fe).", "Alone, the slab of Cu₃TaSe₄ has rearranged, moving an atom of Cu by 3.9 Å. Its bare levels are that slab's, and the work is measured against it.", "The method joins the film to the table's slab again only where under 0.5 J/m² of work is left, so this joined cell is the search's own, and may not be the lowest. A lower one would have a higher work, and could have another line-up and dipole.", "The comparison with measurements had each search's own bare slabs and joined cell, so it doesn't test a work that is found this way."], "why_null": "Values of electron_barrier_eV, hole_barrier_eV, work_of_separation_J_per_m2, shortest_distance_across_A, interface_dipole_eV and bonding that aren't known to be sound are left out."}, "run_times": ["structure search with the learned potential PET-MAD and D3 (88 atoms): 272 s on 16 vCPUs (AMD EPYC).", "r²SCAN+rVV10 potentials and edges of a bulk crystal in our DFT code (8 atoms): 5 s on 16 vCPUs (AMD EPYC).", "HSE06 band edges of a bulk crystal in our DFT code (8 atoms): 12 s on 16 vCPUs (AMD EPYC).", "r²SCAN+rVV10 relaxation of a slab in our DFT code, 3 runs (40 to 88 atoms): 60 to 2,013 s each on 16 vCPUs (AMD EPYC).", "r²SCAN+rVV10 single point of a slab in our DFT code, 3 runs (40 to 88 atoms): 84 to 557 s each on 16 vCPUs (AMD EPYC, Intel Xeon).", "r²SCAN+rVV10 single point of the table's slab in our DFT code (40 atoms): 57 s on 16 vCPUs (AMD EPYC).", "HSE06 band edges of Cu₃TaSe₄, at listed points and over the zone, in our DFT code (8 atoms): 18 s on 16 vCPUs (AMD EPYC)."]}